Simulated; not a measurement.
{"formula": "Cs3Au2O4", "space_group": "C2", "property": "orbital make-up of the electronic states", "method": {"name": "r²SCAN, with Löwdin's projections of the states", "program": "our DFT code", "known_error": "In our tests on 61 crystals, our DFT code and VASP agreed within 0.05 eV on a centre and 1 point on a share nine times in ten, but another choice of orbitals often changes a share by 10 to 60% of itself, and typically moves a centre by 0.1 eV, or by 0.3 for an early metal's d and 0.7 for a metal's p."}, "notes": ["Our DFT code projects the states on free atoms' orbitals, made orthogonal by Löwdin's method, and our own script averages over energy, so counts and shares are approximate.", "A shell's centre is the mean energy of the middle 80% of its filled states, over all its element's atoms, and its marks are the means around their 10% and 90% points. Its count includes its share of the bonds, so a formally empty shell has one too.", "What a shell has below the lowest energy that is counted, as in the 2s bands of N, O and F, is left out, so its count can be short.", "Energies are from the valence-band top, and states are counted down to −12 eV, or −17 for Cs 5p. A shell may have gaps between its marks, so its centre is a mean and needn't be a level. Weight in a distant band can pull a mark far out, and the centre too.", "The shares of the highest filled and the lowest empty state are means over any states that are degenerate with them. Those within 0.3 eV can differ, since a flatter band nearby can outweigh that state.", "The rest of the states lies in shells that aren't named, such as most elements' outer s, or in no orbital, as between the atoms. Most metals' empty p shells aren't projected on, so their neighbours' counts and shares take in part of that weight.", "The empty d shell of Cs isn't projected on, so the other atoms' shares take in part of that weight.", "These states are calculated without spin–orbit coupling, which would split Au 5d and Cs 5p.", "The remaining notes are on the crystal's structure and ground state.", "In our tests on compounds of Rh, Ir, Pd, Pt or Au with oxygen or a halogen, the gap in r²SCAN was typically 30 to 50% narrower than HSE06's, which may itself be too wide."], "structure": {"cell": {"a": 6.698, "b": 10.364, "c": 12.478, "beta": 95.93}, "sites": [["Cs", "2a", 0, 0, 0], ["Cs", "2b", 0, 0.3936, 0.5], ["Cs", "4c", 0.0531, 0.0336, 0.6697], ["Cs", "4c", 0.0666, 0.3434, 0.8223], ["Au", "2a", 0, 0.6296, 0], ["Au", "2b", 0, 0.75, 0.5], ["Au", "4c", 0.0618, 0.6826, 0.737], ["O", "4c", 0.121, 0.6254, 0.1547], ["O", "4c", 0.1667, 0.7537, 0.3735], ["O", "4c", 0.2048, 0.1133, 0.1754], ["O", "4c", 0.2278, 0.7461, 0.6191]], "relaxed_in": "r²SCAN", "starting_structure": "a guess, made by putting other elements into another crystal's structure, and relaxing or resizing it with learned potentials"}, "values": {"filled_shells": {"Cs 5p": {"electrons_per_atom": 5.9, "centre_eV": -8.35, "lower_mark_eV": -9.0, "upper_mark_eV": -7.4}, "Au 5d": {"electrons_per_atom": 9.0, "centre_eV": -4.0, "lower_mark_eV": -6.4, "upper_mark_eV": -1.3}, "O 2p": {"electrons_per_atom": 5.1, "centre_eV": -2.7, "lower_mark_eV": -6.3, "upper_mark_eV": -0.3}}, "shares_within_0.3_eV_of_the_valence_band_top_percent": {"O 2p": 72, "Au 5d": 22, "the rest": 6}, "shares_within_0.3_eV_of_the_conduction_band_bottom_percent": {"O 2p": 51, "Au 5d": 38, "the rest": 11}, "shares_of_the_highest_filled_state_percent": {"O 2p": 71, "Au 5d": 25, "the rest": 4}, "shares_of_the_lowest_empty_state_percent": {"O 2p": 49, "Au 5d": 38, "the rest": 14}}, "ground_state": {"method": "r²SCAN", "program": "our DFT code", "energy_above_hull_meV_per_atom": 0, "magnetic_order": "none"}, "notes_on_the_results": {"notes": ["The highest energy at which Cs 5p holds most of the states is −7.65 eV, and the next band begins 0.50 eV above that."]}, "run_times": {"this_property": ["Our DFT code, r²SCAN single point with density of states (18 atoms, 75 k-points, 500-point k-mesh for the density of states): 3.6 min on 16 vCPUs (Intel Xeon)."]}}